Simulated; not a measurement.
{"series": "Cu clusters on W(110)", "what_changes": "the number of atoms", "about": "These values are gathered from the members' own records, and the series may have further members that aren't given here. A pair of members is compared in the methods that have both. The methods disagree on it if two put it in opposite orders, each by more than any stated margin, and it's otherwise too close to tell if one is within that margin. Signs are counted likewise. A percentage is null where the mean size is within the margin. Agreement between methods doesn't show that they're right.", "quantities": [{"quantity": "binding of the last atom, against a lone adatom, in eV", "methods_and_checks": ["Slab DFT in our DFT code, on the lowest flat and heaped clusters that a search with learned potentials and DFT found. Each semilocal method relaxed those, and any hybrid's or VASP's values are single points. A positive binding is a gain. One that breaks or much stretches a bond of the slab counts as reacted, and is used only where no other was found, or where most clusters react. A cluster is heaped if an atom sits on top of others, or stands over 1.2 Å above one and clearly further from the slab, so an upright one counts. Any other is called flat, and can be tilted, puckered or even three-dimensional. Either may be a saddle. This method missed our own marks against measurements. In r²SCAN+rVV10, dimers' binding on metals had a median error of 47% (0.09 eV; always guessing the measured median gives 34%), too strong in 6 of 14, with the right sign in 10 of 11 changes over 0.1 eV. Lone atoms' binding, nearly all on metals, had a median error of 26% (0.53 eV; always guessing the measured median gives 15%), too strong in 21 of 26, with the right sign in 48 of 62 changes over 0.1 eV. Whether the flat cluster of six is the lower gave the observed wetting in 50 of 59 pairs, and wrongly said 'wets' in 9 and 'does not wet' in 0, while guessing that metals alone are wetted gets 50. No nitride, silica or passivated face was among these. The search can miss a form's lowest cluster, and the slab, its mesh or a sheet's cell can be too small. A search of twice the effort from another seed, on 25 random pairs whose surface mostly stays intact, ended over 0.1 eV lower for 8 of 129 structures and as much higher for 1 (by at most 1.2 eV, or 11% of that one's binding against free atoms). It found 6 forms that the first hadn't, and missed 3. With a denser mesh (and a metal one layer thicker) or a wider sheet, the binding per atom of 12 clusters of four against free atoms moved by at most 0.09 eV (2%). Heaped less flat moved by at most 0.11 eV (10% of its mean size), but for one case whose new search missed the lowest heap, by 2.0 eV."], "members": [{"member": "2 atoms", "r²SCAN+rVV10": 0.23, "RPBE": 0.13, "PBEsol": 0.23}, {"member": "3 atoms", "r²SCAN+rVV10": 0.26, "RPBE": 0.17, "PBEsol": 0.26}, {"member": "4 atoms", "r²SCAN+rVV10": 0.38, "RPBE": 0.2, "PBEsol": 0.39}, {"member": "5 atoms", "r²SCAN+rVV10": 0.32, "RPBE": 0.2, "PBEsol": 0.32}, {"member": "6 atoms", "r²SCAN+rVV10": 0.42, "RPBE": 0.25, "PBEsol": 0.41}], "agreement": {"margin": 0.05, "all methods": {"on_each_member's_sign": {"agree": 5, "disagree": 0}, "on_each_pair's_order": {"agree": 4, "disagree": 0, "too_close_to_tell": 6}}, "RPBE against r²SCAN+rVV10": {"on_each_member's_sign": {"agree": 5, "disagree": 0}, "on_each_pair's_order": {"agree": 4, "disagree": 0, "too_close_to_tell": 6}, "mean_difference": -0.132, "mean_absolute_difference_as_percent_of_the_mean_size": 41.0, "mean_absolute_difference_in_changes_between_members_as_percent_of_their_mean_size": 50.0}, "PBEsol against r²SCAN+rVV10": {"on_each_member's_sign": {"agree": 5, "disagree": 0}, "on_each_pair's_order": {"agree": 8, "disagree": 0, "too_close_to_tell": 2}, "mean_difference": 0.0, "mean_absolute_difference_as_percent_of_the_mean_size": 1.2, "mean_absolute_difference_in_changes_between_members_as_percent_of_their_mean_size": 8.0}}}, {"quantity": "energy per atom over the bulk metal, in eV", "methods_and_checks": ["Slab DFT in our DFT code, on the lowest flat and heaped clusters that a search with learned potentials and DFT found. Each semilocal method relaxed those, and any hybrid's or VASP's values are single points. A positive binding is a gain. One that breaks or much stretches a bond of the slab counts as reacted, and is used only where no other was found, or where most clusters react. A cluster is heaped if an atom sits on top of others, or stands over 1.2 Å above one and clearly further from the slab, so an upright one counts. Any other is called flat, and can be tilted, puckered or even three-dimensional. Either may be a saddle. This method missed our own marks against measurements. In r²SCAN+rVV10, dimers' binding on metals had a median error of 47% (0.09 eV; always guessing the measured median gives 34%), too strong in 6 of 14, with the right sign in 10 of 11 changes over 0.1 eV. Lone atoms' binding, nearly all on metals, had a median error of 26% (0.53 eV; always guessing the measured median gives 15%), too strong in 21 of 26, with the right sign in 48 of 62 changes over 0.1 eV. Whether the flat cluster of six is the lower gave the observed wetting in 50 of 59 pairs, and wrongly said 'wets' in 9 and 'does not wet' in 0, while guessing that metals alone are wetted gets 50. No nitride, silica or passivated face was among these. The search can miss a form's lowest cluster, and the slab, its mesh or a sheet's cell can be too small. A search of twice the effort from another seed, on 25 random pairs whose surface mostly stays intact, ended over 0.1 eV lower for 8 of 129 structures and as much higher for 1 (by at most 1.2 eV, or 11% of that one's binding against free atoms). It found 6 forms that the first hadn't, and missed 3. With a denser mesh (and a metal one layer thicker) or a wider sheet, the binding per atom of 12 clusters of four against free atoms moved by at most 0.09 eV (2%). Heaped less flat moved by at most 0.11 eV (10% of its mean size), but for one case whose new search missed the lowest heap, by 2.0 eV."], "members": [{"member": "2 atoms", "r²SCAN+rVV10": 0.09, "RPBE": -0.1, "PBEsol": 0.09}, {"member": "3 atoms", "r²SCAN+rVV10": 0.05, "RPBE": -0.13, "PBEsol": 0.04}, {"member": "4 atoms", "r²SCAN+rVV10": -0.01, "RPBE": -0.16, "PBEsol": -0.02}, {"member": "5 atoms", "r²SCAN+rVV10": -0.03, "RPBE": -0.17, "PBEsol": -0.04}, {"member": "6 atoms", "r²SCAN+rVV10": -0.06, "RPBE": -0.19, "PBEsol": -0.07}], "agreement": {"margin": 0.04, "all methods": {"on_each_member's_sign": {"agree": 1, "disagree": 2, "too_close_to_tell": 2}, "on_each_pair's_order": {"agree": 4, "disagree": 0, "too_close_to_tell": 6}}, "RPBE against r²SCAN+rVV10": {"on_each_member's_sign": {"agree": 1, "disagree": 2, "too_close_to_tell": 2}, "on_each_pair's_order": {"agree": 4, "disagree": 0, "too_close_to_tell": 6}, "mean_difference": -0.158, "mean_absolute_difference_as_percent_of_the_mean_size": 329.2, "mean_absolute_difference_in_changes_between_members_as_percent_of_their_mean_size": 42.1}, "PBEsol against r²SCAN+rVV10": {"on_each_member's_sign": {"agree": 2, "disagree": 0, "too_close_to_tell": 3}, "on_each_pair's_order": {"agree": 7, "disagree": 0, "too_close_to_tell": 3}, "mean_difference": -0.008, "mean_absolute_difference_as_percent_of_the_mean_size": 16.7, "mean_absolute_difference_in_changes_between_members_as_percent_of_their_mean_size": 5.3}}}, {"quantity": "heaped less flat, for the whole cluster (positive if flat is lower), in eV", "methods_and_checks": ["Slab DFT in our DFT code, on the lowest flat and heaped clusters that a search with learned potentials and DFT found. Each semilocal method relaxed those, and any hybrid's or VASP's values are single points. A positive binding is a gain. One that breaks or much stretches a bond of the slab counts as reacted, and is used only where no other was found, or where most clusters react. A cluster is heaped if an atom sits on top of others, or stands over 1.2 Å above one and clearly further from the slab, so an upright one counts. Any other is called flat, and can be tilted, puckered or even three-dimensional. Either may be a saddle. This method missed our own marks against measurements. In r²SCAN+rVV10, dimers' binding on metals had a median error of 47% (0.09 eV; always guessing the measured median gives 34%), too strong in 6 of 14, with the right sign in 10 of 11 changes over 0.1 eV. Lone atoms' binding, nearly all on metals, had a median error of 26% (0.53 eV; always guessing the measured median gives 15%), too strong in 21 of 26, with the right sign in 48 of 62 changes over 0.1 eV. Whether the flat cluster of six is the lower gave the observed wetting in 50 of 59 pairs, and wrongly said 'wets' in 9 and 'does not wet' in 0, while guessing that metals alone are wetted gets 50. No nitride, silica or passivated face was among these. The search can miss a form's lowest cluster, and the slab, its mesh or a sheet's cell can be too small. A search of twice the effort from another seed, on 25 random pairs whose surface mostly stays intact, ended over 0.1 eV lower for 8 of 129 structures and as much higher for 1 (by at most 1.2 eV, or 11% of that one's binding against free atoms). It found 6 forms that the first hadn't, and missed 3. With a denser mesh (and a metal one layer thicker) or a wider sheet, the binding per atom of 12 clusters of four against free atoms moved by at most 0.09 eV (2%). Heaped less flat moved by at most 0.11 eV (10% of its mean size), but for one case whose new search missed the lowest heap, by 2.0 eV."], "members": [{"member": "3 atoms", "r²SCAN+rVV10": 1.73, "RPBE": 1.35, "PBEsol": 1.68}, {"member": "4 atoms", "r²SCAN+rVV10": 1.35, "RPBE": 1.04, "PBEsol": 1.32}, {"member": "5 atoms", "r²SCAN+rVV10": 1.02, "RPBE": 0.85, "PBEsol": 0.98}, {"member": "6 atoms", "r²SCAN+rVV10": 1.07, "RPBE": 0.87, "PBEsol": 1.04}], "agreement": {"margin": 0.05, "all methods": {"on_each_member's_sign": {"agree": 4, "disagree": 0}, "on_each_pair's_order": {"agree": 5, "disagree": 0, "too_close_to_tell": 1}}, "RPBE against r²SCAN+rVV10": {"on_each_member's_sign": {"agree": 4, "disagree": 0}, "on_each_pair's_order": {"agree": 5, "disagree": 0, "too_close_to_tell": 1}, "mean_difference": -0.265, "mean_absolute_difference_as_percent_of_the_mean_size": 20.5, "mean_absolute_difference_in_changes_between_members_as_percent_of_their_mean_size": 30.7}, "PBEsol against r²SCAN+rVV10": {"on_each_member's_sign": {"agree": 4, "disagree": 0}, "on_each_pair's_order": {"agree": 5, "disagree": 0, "too_close_to_tell": 1}, "mean_difference": -0.0375, "mean_absolute_difference_as_percent_of_the_mean_size": 2.9, "mean_absolute_difference_in_changes_between_members_as_percent_of_their_mean_size": 2.9}}}]}